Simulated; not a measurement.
{"subject": "Diffusion of Ru along the coincidence interface of Cu(111) with N-terminated WC-type TaN(0001)", "series": ["Solutes and the host's own atoms diffusing along the coincidence interface of Cu(111) with N-terminated WC-type TaN(0001), in which the moving element changes", "Diffusion of Ru along interfaces of Cu (fcc), in which the liner or cap changes"], "method": "Plane-wave PAW r²SCAN, at a cutoff of 510 eV, with no spin–orbit coupling, zero-point energy, tunnelling or entropy. The periodic cell has 147 sites and one defect, 8.8 Å from its images. Its size is fixed, as are the atoms at its second interface, 14.0 Å away through the Cu and 9.9 Å on the other side. The perfect crystal's cell has 108 sites, and meshes that are about as dense. A learned potential proposed the defect's forms and the hops between them, some of several atoms at once, from 4.5 Å into the Cu, where heights are negative, to 1.0 Å beyond the interface. The guest wasn't tried on the sites of the TaN or inside that, where it may lie lower. An optimiser of ours then relaxed on r²SCAN's forces the forms that might be lowest, and the forms and saddles of the lowest routes, aiming at 0.03 eV/Å, on 6 k-points and with a Gaussian smearing of 0.25 eV. It passed by those of the host's hops that the potential, corrected by the case's DFT results, put about 0.3 eV or more under their route's top. Hops in which atoms pass from site to site in a ring round the cell were left out. Each relaxed hop was traced from end to end, in steps that move no atom by more than about 1 Å, so a short one may have no points but its ends and its top. No frequencies were calculated. Each energy is a single point on 35 k-points, with a search for lower electronic states, extrapolated from a smearing of 0.15 eV. There the program solves a few k-points and interpolates to the rest, and the search's trials take a coarser mesh. The other methods are such single points on r²SCAN's deciding structures, on 35 k-points, scaled to their own volume of Cu: PBEsol (480 eV, lengths × 0.9964) and RPBE (480 eV, lengths × 1.0269). Lengths, charges and moments are r²SCAN's. A route is a chain of hops that carries Ru on without end, at least partly along the named direction, and its migration barrier is its highest point over that defect's lowest form. A guest and its vacancy or extra atom travel together, within about half the cell's width, so routes on which they part are left out. Each activation energy counts from the lowest state in its own cell, so where the interface binds the mover it can have a higher one than the crystal and still carry more. An activation energy adds the cost of forming that defect from the lowest state of Ru in the same cell, with the host's atoms taken from or given to the perfect crystal.", "known_errors": "In random cases without a gap, a second search, twice as hard and on another potential, changed the easiest direction's value by 0.03 eV on average (2% of the mean value), and by over 0.1 eV in 4 of 32, and the other direction's by 0.02 eV on average (1% of the mean value), and by over 0.1 eV in 3 of 32. In tests, mostly of metals' grain boundaries, a new search in a cell of about twice the area changed the easiest direction's value by 0.15 eV on average (8% of the mean value), and by over 0.1 eV in 7 of 12, and the other direction's by 0.13 eV on average (6% of the mean value), and by over 0.1 eV in 3 of 11. One ordered boundary or interface at 0 K isn't a real one, which is more disordered and has many routes.", "lab_check": "This sort missed its lab check, of activation energies along wires' interfaces. Differences between liners or caps were off by 0.39 eV, or 128% of their measured size. Real liners and caps are often amorphous, and ours are crystals.", "clean_interface": {"method": "r²SCAN", "surface_cells_of_wire_and_partner": [4, 3], "angle_between_their_shortest_lattice_vectors_deg": 30.0, "wire_strain_percent": 0, "partner_principal_strains_percent": [-0.6, -0.6], "wire_thickness_A": 14.0, "partner_thickness_A": 9.9, "wire_atoms_in_a_full_layer": 12, "wire_atoms_added_at_the_interface": 0, "wires_outer_layers": [{"atoms": 12, "spacing_from_the_partners_first_layer_A": 1.65}], "pairs_across_the_interface": {"Cu-N": {"shortest_A": 1.88, "within_2.44_A": {"pairs_per_nm2": 31.6, "mean_A": 2.1}}, "Cu-Ta": {"shortest_A": 2.92, "within_3.62_A": {"pairs_per_nm2": 40.6, "mean_A": 3.34}}}, "work_of_parting_one_layer_within_the_wire_J_m2": 3.32, "found_by": "learned potentials' searches over translations and the number of the wire's atoms, with the lowest forms relaxed in r²SCAN. The orientation and termination were chosen, and the interface was kept sharp."}, "in_the_perfect_crystal": [{"defect": "Ru on a site", "searched": {"PET-MAD": {"starts": 5, "forms": 1}, "r²SCAN": {"forms": 1}}, "forms": [{"form": "A", "Ru": {"neighbours_A": {"Cu": [2.55, 2.55, 2.55, 2.55, 2.55, 2.56, 2.56, 2.56, 2.56, 2.56, 2.56, 2.56]}, "next_atom_beyond_those_A": 3.58, "Voronoi_volume_A3": 11.8, "from_the_nearest_Cu_site_A": 0.0, "Bader_charge_e": -0.25, "moment_muB": -0.0}, "over_the_lowest_form_eV": {"r²SCAN": 0.0}}], "lowest_form_over_the_lowest_state_of_Ru_here_eV": {"r²SCAN": 0.0, "PBEsol": 0.0, "RPBE": 0.0}}, {"defect": "Ru in place of Cu, with one Cu vacancy", "searched": {"PET-MAD": {"starts": 20, "forms": 6, "paths": 9}, "r²SCAN": {"forms": 6, "paths": 1}}, "forms": [{"form": "A", "Ru": {"neighbours_A": {"Cu": [2.54, 2.55, 2.55, 2.55, 2.55, 2.55, 2.56, 2.56, 2.56, 2.56, 2.56, 2.56]}, "next_atom_beyond_those_A": 3.56, "Voronoi_volume_A3": 11.8, "from_the_nearest_Cu_site_A": 0.02, "Bader_charge_e": -0.25, "moment_muB": -0.0}, "emptiest_Cu_site_before_it_was_emptied": {"neighbours_A": {"Cu": [2.53, 2.53, 2.53, 2.53, 2.53, 2.53, 2.53, 2.53, 2.53, 2.53, 2.53, 2.53]}, "next_atom_beyond_those_A": 3.58, "Voronoi_volume_A3": 11.4}, "nearest_atom_to_that_site_now_A": 2.48, "Ru_to_that_A": 4.36, "over_the_lowest_form_eV": {"r²SCAN": 0.0}}, {"form": "B", "Ru": {"neighbours_A": {"Cu": [2.55, 2.55, 2.55, 2.56, 2.56, 2.56, 2.56, 2.56, 2.56, 2.56, 2.56, 2.56]}, "next_atom_beyond_those_A": 3.57, "Voronoi_volume_A3": 11.8, "from_the_nearest_Cu_site_A": 0.01, "Bader_charge_e": -0.26, "moment_muB": -0.0}, "emptiest_Cu_site_before_it_was_emptied": {"neighbours_A": {"Cu": [2.53, 2.53, 2.53, 2.53, 2.53, 2.53, 2.53, 2.53, 2.53, 2.53, 2.53, 2.53]}, "next_atom_beyond_those_A": 3.58, "Voronoi_volume_A3": 11.4}, "nearest_atom_to_that_site_now_A": 2.49, "Ru_to_that_A": 5.65, "over_the_lowest_form_eV": {"r²SCAN": 0.05}}, {"form": "C", "Ru": {"neighbours_A": {"Cu": [2.55, 2.55, 2.55, 2.55, 2.56, 2.56, 2.56, 2.56, 2.56, 2.56, 2.56, 2.58]}, "next_atom_beyond_those_A": 3.57, "Voronoi_volume_A3": 11.8, "from_the_nearest_Cu_site_A": 0.01, "Bader_charge_e": -0.25, "moment_muB": 0.0}, "emptiest_Cu_site_before_it_was_emptied": {"neighbours_A": {"Cu": [2.53, 2.53, 2.53, 2.53, 2.53, 2.53, 2.53, 2.53, 2.53, 2.53, 2.53, 2.53]}, "next_atom_beyond_those_A": 3.58, "Voronoi_volume_A3": 11.4}, "nearest_atom_to_that_site_now_A": 2.46, "Ru_to_that_A": 5.04, "over_the_lowest_form_eV": {"r²SCAN": 0.09}}, {"form": "D", "Ru": {"neighbours_A": {"Cu": [2.52, 2.52, 2.52, 2.52, 2.55, 2.55, 2.57, 2.57, 2.58, 2.58, 2.58]}, "next_atom_beyond_those_A": 3.49, "Voronoi_volume_A3": 12.7, "from_the_nearest_Cu_site_A": 0.06, "Bader_charge_e": -0.23, "moment_muB": -0.0}, "emptiest_Cu_site_before_it_was_emptied": {"neighbours_A": {"Cu": [2.53, 2.53, 2.53, 2.53, 2.53, 2.53, 2.53, 2.53, 2.53, 2.53, 2.53, 2.53]}, "next_atom_beyond_those_A": 3.58, "Voronoi_volume_A3": 11.4}, "nearest_atom_to_that_site_now_A": 2.46, "Ru_to_that_A": 2.46, "over_the_lowest_form_eV": {"r²SCAN": 0.13}}], "lowest_form_over_the_lowest_state_of_Ru_here_eV": {"r²SCAN": 1.13, "PBEsol": 1.23, "RPBE": 0.98}, "main_hops": [{"hop": 1, "between_forms": ["D", "D"], "atoms_that_move_A": [["Ru", 2.4]], "Ru_at_the_top": {"neighbours_A": {"Cu": [2.41, 2.41, 2.41, 2.41, 2.73, 2.73, 2.73, 2.73]}, "next_atom_beyond_those_A": 3.28, "Voronoi_volume_A3": 14.8, "Bader_charge_e": -0.04, "moment_muB": 1.37}, "top_over_its_two_ends_eV": {"r²SCAN": [1.14, 1.14]}, "top_over_the_lowest_form_eV": {"r²SCAN": 1.26}}], "lowest_route_in_any_direction": {"hops_in_a_repeat": 5, "repeat_A": 2.53, "highest_hop": 1, "migration_barrier_eV": {"r²SCAN": 1.26, "PBEsol": 1.33, "RPBE": 1.22}}}, {"defect": "Ru as an interstitial, or on a site beside an interstitial Cu atom", "not_calculated": "The learned potential put this defect's forms, and any routes that it found, over 1 eV above another's."}], "at_the_interface": [{"defect": "Ru on a site", "searched": {"PET-MAD": {"starts": 20, "forms": 4}, "r²SCAN": {"forms": 3}}, "forms": [{"form": "A", "Ru": {"height_A": -0.67, "neighbours_A": {"N": [2.05, 2.05]}, "next_atom_beyond_those_A": 2.49, "Voronoi_volume_A3": 11.0, "from_the_nearest_Cu_site_A": 0.1, "Bader_charge_e": 0.32, "moment_muB": -0.0}, "over_the_lowest_form_eV": {"r²SCAN": 0.0}}], "lowest_form_over_the_lowest_state_of_Ru_here_eV": {"r²SCAN": 0.0, "PBEsol": 0.0, "RPBE": 0.0}}, {"defect": "Ru in place of Cu, with one Cu vacancy", "searched": {"PET-MAD": {"starts": 96, "forms": 64, "paths": 93}, "r²SCAN": {"forms": 14, "paths": 6, "further_tops_looked_at": 1}}, "forms": [{"form": "A", "Ru": {"height_A": -0.67, "neighbours_A": {"N": [2.05, 2.06]}, "next_atom_beyond_those_A": 2.51, "Voronoi_volume_A3": 11.1, "from_the_nearest_Cu_site_A": 0.11, "Bader_charge_e": 0.32, "moment_muB": 0.0}, "emptiest_Cu_site_before_it_was_emptied": {"height_A": -0.77, "neighbours_A": {"N": [2.13, 2.14]}, "next_atom_beyond_those_A": 2.48, "Voronoi_volume_A3": 10.9}, "nearest_atom_to_that_site_now_A": 2.16, "Ru_to_that_A": 4.25, "over_the_lowest_form_eV": {"r²SCAN": 0.0}}, {"form": "B", "Ru": {"height_A": -0.65, "neighbours_A": {"N": [2.01, 2.05]}, "next_atom_beyond_those_A": 2.53, "Voronoi_volume_A3": 11.5, "from_the_nearest_Cu_site_A": 0.12, "Bader_charge_e": 0.38, "moment_muB": 0.0}, "emptiest_Cu_site_before_it_was_emptied": {"height_A": -0.77, "neighbours_A": {"N": [2.13, 2.14]}, "next_atom_beyond_those_A": 2.48, "Voronoi_volume_A3": 10.9}, "nearest_atom_to_that_site_now_A": 2.16, "Ru_to_that_A": 2.51, "over_the_lowest_form_eV": {"r²SCAN": 0.03}}, {"form": "C", "Ru": {"height_A": -0.67, "neighbours_A": {"N": [2.02, 2.06]}, "next_atom_beyond_those_A": 2.51, "Voronoi_volume_A3": 11.4, "from_the_nearest_Cu_site_A": 0.11, "Bader_charge_e": 0.37, "moment_muB": -0.0}, "emptiest_Cu_site_before_it_was_emptied": {"height_A": -0.77, "neighbours_A": {"N": [2.13, 2.14]}, "next_atom_beyond_those_A": 2.48, "Voronoi_volume_A3": 10.9}, "nearest_atom_to_that_site_now_A": 2.16, "Ru_to_that_A": 2.54, "over_the_lowest_form_eV": {"r²SCAN": 0.03}}, {"form": "D", "Ru": {"height_A": -0.66, "neighbours_A": {"N": [2.03, 2.05]}, "next_atom_beyond_those_A": 2.46, "Voronoi_volume_A3": 11.7, "from_the_nearest_Cu_site_A": 0.12, "Bader_charge_e": 0.38, "moment_muB": 0.0}, "emptiest_Cu_site_before_it_was_emptied": {"height_A": -0.77, "neighbours_A": {"N": [2.13, 2.14]}, "next_atom_beyond_those_A": 2.48, "Voronoi_volume_A3": 10.9}, "nearest_atom_to_that_site_now_A": 2.15, "Ru_to_that_A": 2.49, "over_the_lowest_form_eV": {"r²SCAN": 0.1}}, {"form": "E", "Ru": {"height_A": -0.66, "neighbours_A": {"N": [2.04, 2.04]}, "next_atom_beyond_those_A": 2.47, "Voronoi_volume_A3": 11.6, "from_the_nearest_Cu_site_A": 0.11, "Bader_charge_e": 0.37, "moment_muB": 0.0}, "emptiest_Cu_site_before_it_was_emptied": {"height_A": -0.77, "neighbours_A": {"N": [2.13, 2.14]}, "next_atom_beyond_those_A": 2.48, "Voronoi_volume_A3": 10.9}, "nearest_atom_to_that_site_now_A": 2.15, "Ru_to_that_A": 2.52, "over_the_lowest_form_eV": {"r²SCAN": 0.12}}, {"form": "F", "Ru": {"height_A": -0.96, "neighbours_A": {"N": [1.87]}, "next_atom_beyond_those_A": 2.47, "Voronoi_volume_A3": 11.1, "from_the_nearest_Cu_site_A": 0.03, "Bader_charge_e": 0.15, "moment_muB": 0.69}, "emptiest_Cu_site_before_it_was_emptied": {"height_A": -0.77, "neighbours_A": {"N": [2.13, 2.14]}, "next_atom_beyond_those_A": 2.48, "Voronoi_volume_A3": 10.9}, "nearest_atom_to_that_site_now_A": 2.16, "Ru_to_that_A": 4.37, "over_the_lowest_form_eV": {"r²SCAN": 0.84}}, {"form": "G", "Ru": {"height_A": -0.97, "neighbours_A": {"N": [1.87]}, "next_atom_beyond_those_A": 2.47, "Voronoi_volume_A3": 11.9, "from_the_nearest_Cu_site_A": 0.08, "Bader_charge_e": 0.17, "moment_muB": 0.6}, "emptiest_Cu_site_before_it_was_emptied": {"height_A": -0.77, "neighbours_A": {"N": [2.13, 2.14]}, "next_atom_beyond_those_A": 2.48, "Voronoi_volume_A3": 10.9}, "nearest_atom_to_that_site_now_A": 2.15, "Ru_to_that_A": 2.51, "over_the_lowest_form_eV": {"r²SCAN": 0.86}}], "lowest_form_over_the_lowest_state_of_Ru_here_eV": {"r²SCAN": 0.33, "PBEsol": 0.42, "RPBE": 0.18}, "main_hops": [{"hop": 1, "between_forms": ["one that isn't listed", "F"], "atoms_that_move_A": [["Cu", 2.35]], "Cu_at_the_top": {"height_A": -0.84, "neighbours_A": {"N": [1.89]}, "next_atom_beyond_those_A": 2.29, "Voronoi_volume_A3": 13.4, "Bader_charge_e": 0.36, "moment_muB": 0.01}, "top_over_the_lowest_form_eV": {"r²SCAN": 1.28}}, {"hop": 2, "between_forms": ["one that isn't listed", "E"], "atoms_that_move_A": [["Cu", 2.52]], "Cu_at_the_top": {"height_A": -0.69, "neighbours_A": {"N": [1.98, 2.31], "Cu": [2.29, 2.36], "Ru": [2.39]}, "next_atom_beyond_those_A": 2.67, "Voronoi_volume_A3": 12.7, "Bader_charge_e": 0.44, "moment_muB": 0.0}, "top_over_the_lowest_form_eV": {"r²SCAN": 1.3}}, {"hop": 3, "between_forms": ["C", "E"], "atoms_that_move_A": [["Ru", 2.52]], "Ru_at_the_top": {"height_A": -0.76, "neighbours_A": {"N": [1.94]}, "next_atom_beyond_those_A": 2.36, "Voronoi_volume_A3": 13.6, "Bader_charge_e": 0.46, "moment_muB": 1.18}, "top_over_its_two_ends_eV": {"r²SCAN": [1.28, 1.19]}, "top_over_the_lowest_form_eV": {"r²SCAN": 1.31}}, {"hop": 4, "between_forms": ["F", "G"], "atoms_that_move_A": [["Cu", 2.43]], "Cu_at_the_top": {"height_A": -0.87, "neighbours_A": {"N": [1.89]}, "next_atom_beyond_those_A": 2.29, "Voronoi_volume_A3": 13.4, "Bader_charge_e": 0.36, "moment_muB": -0.0}, "top_over_its_two_ends_eV": {"r²SCAN": [0.55, 0.53]}, "top_over_the_lowest_form_eV": {"r²SCAN": 1.39}}], "lowest_route_along_[-101]": {"hops_in_a_repeat": 9, "repeat_A": {"[-101]": 2.53, "[1-21]": 4.38}, "highest_hop": 4, "migration_barrier_eV": {"r²SCAN": 1.39, "PBEsol": 1.49, "RPBE": 1.08}}, "lowest_route_along_[1-21]": {"hops_in_a_repeat": 9, "repeat_A": {"[-101]": 2.53, "[1-21]": 4.38}, "highest_hop": 4, "migration_barrier_eV": {"r²SCAN": 1.39, "PBEsol": 1.49, "RPBE": 1.08}}}, {"defect": "Ru as an interstitial, or on a site beside an interstitial Cu atom", "not_calculated": "The learned potential put this defect's forms, and any routes that it found, over 1 eV above another's."}], "result": {"in the perfect crystal": {"carried_in_r²SCAN_by": "Ru in place of Cu, with one Cu vacancy", "activation_energy_eV": {"r²SCAN": 2.39, "PBEsol": 2.56, "RPBE": 2.2}}, "along [-101]": {"carried_in_r²SCAN_by": "Ru in place of Cu, with one Cu vacancy", "activation_energy_eV": {"r²SCAN": 1.72, "PBEsol": 1.91, "RPBE": 1.26}}, "along [1-21]": {"carried_in_r²SCAN_by": "Ru in place of Cu, with one Cu vacancy", "activation_energy_eV": {"r²SCAN": 1.72, "PBEsol": 1.91, "RPBE": 1.26}}, "segregation_energy_eV_negative_if_bound": {"r²SCAN": -0.24, "PBEsol": -0.31, "RPBE": -0.25}, "easiest_top_over_the_lowest_state_in_the_perfect_crystal_eV": {"r²SCAN": 1.48, "PBEsol": 1.6, "RPBE": 1.01}, "easiest_direction_less_the_perfect_crystal_eV": {"r²SCAN": -0.67, "PBEsol": -0.65, "RPBE": -0.94}, "agreement": "The methods agree on the sign. In r²SCAN, PBEsol and RPBE the activation energy is lower along the interface. They span 0.29 eV, or 31% of the largest.", "with_the_segregation_energy_counted": {"about": "That difference plus the segregation energy is the change in the activation energy of the flux of Ru, while it's dilute and in equilibrium with the perfect crystal. A strongly bound one soon fills its sites, and then gains less.", "easiest_direction_less_the_perfect_crystal_eV": {"r²SCAN": -0.92, "PBEsol": -0.96, "RPBE": -1.2}, "agreement": "The methods agree on the sign. In r²SCAN, PBEsol and RPBE that flux has a lower activation energy along the interface. They span 0.28 eV, or 23% of the largest."}, "log10_rates": {"about": "The common logarithm of (kT/h) exp(−E/kT), per second, with that activation energy as E. The prefactor is assumed, and entropies and correlation are left out, so it may be off by a few powers of ten.", "at_100_C": {"easiest direction": {"r²SCAN": -10.3, "PBEsol": -12.9, "RPBE": -4.1, "spread": 8.8}, "perfect crystal": {"r²SCAN": -19.4, "PBEsol": -21.7, "RPBE": -16.8, "spread": 4.9}}, "at_400_C": {"easiest direction": {"r²SCAN": 0.3, "PBEsol": -1.2, "RPBE": 3.7, "spread": 4.9}, "perfect crystal": {"r²SCAN": -4.7, "PBEsol": -6.0, "RPBE": -3.3, "spread": 2.7}}}}, "structures": {"of": "Ru in place of Cu, with one Cu vacancy, at the interface, relaxed in r²SCAN", "cell_A": [[7.5849, 4.3791, 0.0], [-7.5849, 4.3791, 0.0], [0.0, 0.0, 23.9352]], "interface_at_z_A": 11.97, "symbols": "Ta Ta Ta N N N Ta Ta Ta N N N Ta Ta Ta N N N Cu Cu Cu Cu Cu Cu Cu Cu Cu Cu Cu Cu N N N Ta Ta Ta N N N Ta Ta Ta N N N N N N Ta Ta Ta N N N Ta Ta Ta N N N N N N Ta Ta Ta N N N Ta Ta Ta N N N Cu Cu Cu Cu Cu Cu Cu Cu Cu Cu Cu Cu Cu Cu Cu Cu Cu Cu Cu Cu Cu Cu Cu Cu Cu Cu Cu Cu Cu Cu Cu Cu Cu Cu Cu Cu Cu Cu Cu Cu Cu Cu Cu Cu Cu Cu Cu Cu Cu Cu Cu Cu Cu Cu Cu Cu Cu Cu Cu Cu Cu Cu Cu Cu Cu Cu Cu Cu Cu Cu Ru", "lowest_form_A": [[-1.68, 2.92, 19.83], [3.37, 0.01, 19.83], [0.84, 1.46, 19.83], [1.68, 2.92, 20.98], [1.68, 0.0, 21.09], [-0.84, 1.46, 21.1], [-4.21, 7.3, 19.83], [0.84, 4.39, 19.83], [-1.69, 5.84, 19.83], [-0.84, 7.3, 20.98], [-0.84, 4.38, 21.09], [-3.37, 5.84, 21.1], [0.85, 7.3, 19.83], [5.9, 4.39, 19.83], [3.37, 5.84, 19.83], [4.21, 7.3, 20.98], [4.21, 4.38, 21.09], [1.68, 5.84, 21.1], [1.68, 2.92, 22.86], [2.97, 0.68, 22.65], [0.45, 0.78, 22.65], [-0.9, 2.92, 22.65], [-0.84, 7.3, 22.86], [0.45, 5.06, 22.65], [-2.08, 5.16, 22.65], [-3.43, 7.3, 22.65], [4.21, 7.3, 22.86], [5.5, 5.06, 22.65], [2.98, 5.16, 22.65], [1.63, 7.3, 22.65], [1.68, 2.93, 12.85], [1.71, 0.0, 12.77], [-0.83, 1.45, 12.76], [-1.68, 2.93, 14.01], [3.38, -0.01, 14.04], [0.84, 1.47, 14.02], [1.69, 2.93, 15.5], [1.68, 0.01, 15.51], [-0.84, 1.47, 15.5], [3.37, 2.92, 16.92], [3.37, 0.0, 16.93], [0.84, 1.46, 16.92], [1.68, 2.92, 18.34], [1.68, 0.0, 18.34], [-0.84, 1.46, 18.34], [-0.84, 7.29, 12.87], [-0.85, 4.38, 12.74], [-3.4, 5.8, 12.76], [-4.21, 7.31, 14.0], [0.84, 4.4, 14.0], [-1.68, 5.84, 14.02], [-0.84, 7.3, 15.51], [-0.85, 4.39, 15.5], [-3.37, 5.85, 15.5], [0.84, 7.3, 16.92], [0.84, 4.38, 16.92], [-1.69, 5.84, 16.92], [-0.84, 7.3, 18.34], [-0.84, 4.38, 18.34], [-3.37, 5.84, 18.34], [4.22, 7.28, 12.87], [4.25, 4.36, 12.75], [1.67, 5.87, 12.76], [0.84, 7.3, 14.02], [5.9, 4.39, 14.01], [3.35, 5.82, 13.96], [4.21, 7.3, 15.5], [4.21, 4.38, 15.49], [1.69, 5.84, 15.5], [5.9, 7.3, 16.92], [5.9, 4.38, 16.92], [3.37, 5.84, 16.91], [4.21, 7.3, 18.34], [4.21, 4.38, 18.34], [1.69, 5.84, 18.34], [2.95, 2.17, 0.84], [4.23, 0.01, 0.84], [1.68, -0.0, 0.78], [0.4, 2.19, 0.84], [-0.84, 1.45, 2.91], [-2.1, 3.64, 2.89], [0.42, 3.65, 2.89], [1.68, 1.45, 2.89], [0.42, 0.72, 4.96], [-0.84, 2.91, 4.96], [1.68, 2.91, 4.96], [2.95, 0.72, 4.95], [1.69, -0.01, 7.01], [0.42, 2.17, 7.04], [2.96, 2.17, 7.01], [4.22, -0.0, 7.03], [0.4, 3.64, 9.08], [1.7, 1.42, 9.07], [-0.87, 1.44, 9.14], [-2.1, 3.66, 9.08], [1.68, 2.88, 10.99], [0.37, 0.74, 11.19], [-0.91, 2.9, 11.19], [0.42, 6.54, 0.84], [1.7, 4.39, 0.84], [-0.84, 4.38, 0.78], [-2.13, 6.57, 0.84], [-3.37, 5.83, 2.9], [-4.63, 8.02, 2.89], [-2.11, 8.03, 2.89], [-0.85, 5.83, 2.89], [-2.11, 5.1, 4.96], [-3.37, 7.29, 4.96], [-0.84, 7.29, 4.95], [0.42, 5.1, 4.96], [-0.84, 4.37, 7.01], [-2.1, 6.56, 7.02], [0.43, 6.56, 7.02], [1.68, 4.37, 7.03], [-2.12, 8.02, 9.08], [-0.81, 5.81, 9.08], [-3.36, 5.85, 9.12], [-4.64, 8.02, 9.05], [-0.84, 7.3, 11.0], [0.53, 5.02, 11.21], [-2.02, 5.14, 11.17], [-3.45, 7.4, 11.18], [5.48, 6.55, 0.84], [6.76, 4.39, 0.84], [4.21, 4.38, 0.78], [2.93, 6.57, 0.84], [1.68, 5.83, 2.91], [0.43, 8.02, 2.88], [2.95, 8.03, 2.89], [4.21, 5.83, 2.89], [2.95, 5.1, 4.96], [1.69, 7.29, 4.96], [4.22, 7.29, 4.96], [5.48, 5.1, 4.96], [4.22, 4.36, 7.0], [2.95, 6.56, 7.03], [5.49, 6.56, 7.03], [6.75, 4.37, 7.04], [2.94, 8.01, 9.08], [4.22, 5.79, 9.06], [1.7, 5.8, 9.13], [0.45, 8.03, 9.09], [4.19, 7.22, 11.0], [5.42, 5.07, 11.21], [1.67, 7.16, 11.19], [2.98, 0.65, 11.3]], "top_of_the_easiest_route_A": [[-1.68, 2.92, 19.83], [3.37, 0.01, 19.83], [0.84, 1.46, 19.83], [1.68, 2.92, 20.98], [1.68, 0.0, 21.09], [-0.84, 1.46, 21.1], [-4.21, 7.3, 19.83], [0.84, 4.39, 19.83], [-1.69, 5.84, 19.83], [-0.84, 7.3, 20.98], [-0.84, 4.38, 21.09], [-3.37, 5.84, 21.1], [0.85, 7.3, 19.83], [5.9, 4.39, 19.83], [3.37, 5.84, 19.83], [4.21, 7.3, 20.98], [4.21, 4.38, 21.09], [1.68, 5.84, 21.1], [1.68, 2.92, 22.86], [2.97, 0.68, 22.65], [0.45, 0.78, 22.65], [-0.9, 2.92, 22.65], [-0.84, 7.3, 22.86], [0.45, 5.06, 22.65], [-2.08, 5.16, 22.65], [-3.43, 7.3, 22.65], [4.21, 7.3, 22.86], [5.5, 5.06, 22.65], [2.98, 5.16, 22.65], [1.63, 7.3, 22.65], [1.68, 2.91, 12.87], [1.68, -0.04, 12.77], [-0.86, 1.46, 12.77], [-1.67, 2.92, 14.02], [3.36, 0.01, 13.98], [0.84, 1.43, 14.0], [1.69, 2.92, 15.51], [1.69, 0.0, 15.5], [-0.84, 1.46, 15.5], [3.37, 2.92, 16.92], [3.37, 0.0, 16.92], [0.85, 1.46, 16.92], [1.69, 2.92, 18.34], [1.69, 0.0, 18.34], [-0.84, 1.46, 18.34], [-0.85, 7.28, 12.87], [-0.83, 4.36, 12.79], [-3.35, 5.85, 12.8], [-4.19, 7.3, 14.01], [0.84, 4.39, 14.03], [-1.68, 5.83, 14.0], [-0.84, 7.3, 15.52], [-0.84, 4.38, 15.51], [-3.37, 5.84, 15.5], [0.84, 7.3, 16.93], [0.85, 4.38, 16.93], [-1.68, 5.84, 16.92], [-0.84, 7.3, 18.34], [-0.84, 4.38, 18.34], [-3.37, 5.84, 18.34], [4.22, 7.31, 12.86], [4.22, 4.39, 12.76], [1.69, 5.85, 12.78], [0.84, 7.3, 14.03], [5.91, 4.38, 14.02], [3.37, 5.83, 14.01], [4.22, 7.3, 15.5], [4.22, 4.38, 15.5], [1.69, 5.84, 15.51], [5.9, 7.3, 16.92], [5.9, 4.38, 16.93], [3.37, 5.84, 16.92], [4.21, 7.3, 18.34], [4.21, 4.38, 18.34], [1.69, 5.84, 18.34], [2.95, 2.18, 0.84], [4.22, 0.02, 0.84], [1.68, 0.01, 0.77], [0.39, 2.2, 0.84], [-0.86, 1.48, 2.9], [-2.12, 3.66, 2.88], [0.39, 3.67, 2.88], [1.66, 1.47, 2.88], [0.41, 0.76, 4.95], [-0.87, 2.94, 4.96], [1.65, 2.95, 4.92], [2.92, 0.75, 4.94], [1.66, 0.0, 7.0], [0.39, 2.22, 7.01], [2.91, 2.23, 6.96], [4.17, 0.03, 7.02], [0.33, 3.71, 9.04], [1.66, 1.43, 8.99], [-0.85, 1.52, 9.17], [-2.18, 3.73, 9.12], [4.25, 0.64, 11.1], [0.5, 0.68, 11.19], [-0.98, 2.98, 11.24], [0.42, 6.56, 0.84], [1.69, 4.4, 0.84], [-0.86, 4.39, 0.77], [-2.14, 6.58, 0.84], [-3.39, 5.85, 2.9], [-4.65, 8.05, 2.87], [-2.12, 8.05, 2.88], [-0.87, 5.85, 2.88], [-2.14, 5.13, 4.94], [-3.4, 7.33, 4.93], [-0.86, 7.33, 4.94], [0.39, 5.13, 4.95], [-0.9, 4.41, 7.0], [-2.13, 6.61, 6.97], [0.4, 6.59, 7.02], [1.64, 4.42, 7.01], [-2.12, 8.07, 9.06], [-0.91, 5.86, 9.05], [-3.43, 5.95, 8.98], [-4.66, 8.09, 9.01], [-0.89, 7.23, 11.0], [0.31, 5.06, 11.19], [-3.4, 7.38, 11.14], [5.47, 6.55, 0.84], [6.75, 4.4, 0.84], [4.2, 4.39, 0.77], [2.92, 6.58, 0.84], [1.66, 5.85, 2.9], [0.41, 8.04, 2.88], [2.93, 8.04, 2.88], [4.19, 5.85, 2.89], [2.92, 5.13, 4.95], [1.67, 7.31, 4.95], [4.19, 7.31, 4.96], [5.46, 5.14, 4.95], [4.2, 4.41, 6.98], [2.92, 6.59, 7.05], [5.46, 6.6, 7.04], [6.73, 4.42, 7.03], [2.92, 8.08, 9.15], [4.21, 5.82, 9.04], [1.64, 5.87, 9.17], [0.41, 8.04, 9.09], [4.17, 7.1, 11.0], [5.56, 5.05, 11.21], [2.9, 5.11, 11.21], [1.63, 7.28, 11.24], [1.66, 2.87, 10.99]]}, "run_times": ["search for forms and paths on the learned potential PET-MAD, 13 runs (107 to 147 atoms): 2 to 2,925 s each on 8 vCPUs (AMD EPYC, Intel Xeon).", "search for forms and paths on the learned potential PET-MAD, 2 runs (146 to 148 atoms): 708 to 6,065 s each on 16 vCPUs (AMD EPYC, Intel Xeon).", "force constants on the learned potential PET-MAD, from which DFT's optimiser starts, 20 runs (146 to 147 atoms): 46 to 117 s each on 8 vCPUs (AMD EPYC, Intel Xeon).", "r²SCAN relaxations of forms, paths and saddles in the DFT code, 12 runs (107 to 147 atoms): 246 to 4,774 s each on 16 vCPUs (AMD EPYC, AMD EPYC 9755, Intel Xeon, Intel Xeon 6975P-C, Intel Xeon Platinum 8488C).", "r²SCAN single point, with a search for lower electronic states, in the DFT code, 19 runs (107 to 147 atoms): 32 to 76 s each on one H100.", "PBEsol stresses of the perfect crystal, for its lattice, in the DFT code (1 atoms): 4 s on 16 vCPUs (AMD EPYC).", "PBEsol single point, with a search for lower electronic states, in the DFT code, 9 runs (107 to 147 atoms): 23 to 41 s each on one H100.", "RPBE stresses of the perfect crystal, for its lattice, in the DFT code (1 atoms): 5 s on 16 vCPUs (AMD EPYC).", "RPBE single point, with a search for lower electronic states, in the DFT code, 9 runs (107 to 147 atoms): 26 to 60 s each on one H100.", "r²SCAN relaxations of forms, paths and saddles in the DFT code, 17 runs (146 atoms): 36 to 207 s each on one H100.", "r²SCAN single point, with a search for lower electronic states, in the DFT code (147 atoms): 881 s on 16 vCPUs (AMD EPYC).", "PBEsol single point, with a search for lower electronic states, in the DFT code (147 atoms): 477 s on 16 vCPUs (AMD EPYC).", "RPBE single point, with a search for lower electronic states, in the DFT code (147 atoms): 590 s on 16 vCPUs (AMD EPYC)."]}